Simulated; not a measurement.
{"material": "I-42d ZnGeAs₂(110) on Fd-3m La₂Zr₂O₇(110)", "family": "junctions of semiconductors and insulators", "design": {"substrate": "La2Zr2O7", "film": "ZnGeAs2", "fit": 1}, "method": "One abrupt interface between two stoichiometric slabs in vacuum, at 0 K, with the film strained to the substrate. Indices are on the axes of each space group's standard setting. Each crystal was relaxed beforehand in r²SCAN+rVV10 in VASP. The learned potential PET-MAD ranked its faces and endings, and with D3 chose the arrangement, and but for magnetic metals and some other magnets set the film's thinning and inner displacements and each slab's far face, which DFT holds as they are. r²SCAN+rVV10 in our DFT code (PAW, 480 eV, dipole correction) relaxed up to 6 Å on each side of the interface, and the same atoms of each slab alone, for up to three pairs of endings. The values are those of the pair with the highest work of separation less the cost of its two cuts, which is the potential's less what the bare slabs gain in DFT. Band edges are those of the unstrained bulk crystals in HSE06, plus any spin–orbit shift from r²SCAN in VASP, lined up by the atoms' potentials in each slab's middle, and followed to the interface along any field there.", "check_against_measurements": {"summary": "The valence offsets were compared with published measurements on 103 pairs, whatever face was measured, and the conduction offsets on 40, many of them derived from measured gaps. They were 0.91 and 0.93 eV off (root mean square). Half of the valence offsets were within 0.38 eV, but 19 missed by over 1 eV, and the worst by 3.9 eV. Sorted afterwards, those with a face that is said to be made neutral by a partly filled plane, or with a warning of a field, did no better than predicting no change, and those with a gap of over 6 eV were about 1.2 eV off. The work and the dipole are unchecked. About a fifth of the library was added after this comparison: most of its magnets, ordered alloys and semimetals, every crystal of over 24 atoms, and those with Pr, Nd or a noble gas.", "properties": {"valence offset": {"bar": "missed, with a mean error in a change of 0.92 eV, against a bar of 0.35 and 1.76 for predicting no change", "least_change_taken_as_resolved": "0.95 eV"}, "conduction offset": {"bar": "missed, with a mean error in a change of 0.70 eV, against a bar of 0.35 and 1.42 for predicting no change", "least_change_taken_as_resolved": "0.95 eV"}}}, "known_limit": "Our DFT code often warns that a k-mesh, which is shifted off Γ, lacks the crystal's symmetry. For 107 bulk crystals with that warning, the HSE06 gaps were within 0.1 eV of VASP's. Its effect on the slabs is untested.", "warnings": ["Nothing tests how far the two crystals would react in time, or whether this interface could be grown. Other faces, endings or oxygen contents can give very different values."], "caution": "Some of these results are doubtful; see the notes after them.", "substrate": {"formula": "La2Zr2O7", "space_group": "Fd-3m", "lattice_lengths_A": [10.784, 10.784, 10.784], "face": "(110)", "cells_in_the_ending": 1, "outer_planes_before_relaxing": "O₂, LaZr at 0.3 Å, O₂ at 0.7 Å, La₂Zr₂O₆ at 2.2 Å (the cut goes through a plane of O₄, and leaves it partly filled, with O₂)", "on_the_relaxed_bare_face": "each element's outermost atom lies at a depth of 0.0 Å for O, 0.2 Å for La and 0.3 Å for Zr", "hse06_gap_eV": 5.55, "r2scan_rvv10_gap_without_spin_orbit_coupling_eV": 4.49, "spin_orbit_coupling_included": true, "bare_ionisation_energy_eV": 6.65, "bare_electron_affinity_eV": 1.1}, "film": {"formula": "ZnGeAs2", "space_group": "I-42d", "lattice_lengths_A": [5.655, 5.655, 11.166], "face": "(110)", "cells_in_the_ending": 1, "outer_planes_before_relaxing": "ZnGeAs₂, ZnGeAs₂ at 2.0 Å", "on_the_relaxed_bare_face": "each element's outermost atom lies at a depth of 0.0 Å for As, 0.9 Å for Ge and 0.9 Å for Zn", "note": "The lattice lengths are the unstrained crystal's, and the bare levels the strained film's.", "hse06_gap_eV": 1.02, "r2scan_rvv10_gap_without_spin_orbit_coupling_eV": 0.65, "spin_orbit_coupling_included": true, "bare_ionisation_energy_eV": 5.04, "bare_electron_affinity_eV": 4.02}, "fit": "2 cells of ZnGeAs₂(110) on 1 of La₂Zr₂O₇(110), with [1-10] along [1-10], in 82.2 Å² and 206 atoms; the film is strained by −3.4% and −4.7% in the plane and +2.6% along its normal", "values": {"valence_offset_eV": 3.34, "conduction_offset_eV": -1.18, "work_of_separation_J_per_m2": 0.77, "shortest_distance_across_A": 1.85, "interface_dipole_eV": 1.74, "alignment": "straddling (type I), with the lower conduction edge in ZnGeAs₂ and the higher valence edge in ZnGeAs₂"}, "standard_errors": {}, "definitions": {"valence_offset_eV": "The film's valence edge less the substrate's.", "conduction_offset_eV": "The film's conduction edge less the substrate's.", "work_of_separation_J_per_m2": "The energy to part the interface into two relaxed slabs, with the film still strained.", "shortest_distance_across_A": "The shortest distance between an atom of the substrate and one of the film.", "interface_dipole_eV": "How far joining raises the film's levels against the substrate's, from where a common vacuum level puts them."}, "search": ["the learned potential PET-MAD, with D3's dispersion, relaxed 32 placings, and has a work of separation of 0.76 J/m² for this one", "La₂Zr₂O₇ ends, before relaxing and in one cell of its face, in O₂, LaZr at 0.3 Å, O₂ at 0.7 Å, La₂Zr₂O₆ at 2.2 Å (the cut goes through a plane of O₄, and leaves it partly filled, with O₂)", "ZnGeAs₂ ends, before relaxing and in one cell of its face, in ZnGeAs₂, ZnGeAs₂ at 2.0 Å"], "other_endings": [], "bonding": "shortest distance across 1.85 Å (Ge–O, the film's atom first); contacts within 1.17 times their covalent radii and 0.7 Å of both atoms' shortest: Ge–O 1.2 per nm² at 1.85 Å, Zn–O 1.2 per nm² at 2.03 Å, As–Zr 1.2 per nm² at 2.95 Å, As–La 1.2 per nm² at 3.03 Å", "structure": {"cell_A": [[7.625, 0.0, 0.0], [0.0, 10.784, 0.0], [0.0, 0.0, 57.6]], "symbols": "O O La Zr O O La La Zr Zr O O O O O O O O O O La La Zr Zr O O O O La La Zr Zr O O O O O O O O O O La La Zr Zr O O O O La La Zr Zr O O O O O O O O O O La La Zr Zr O O O O La La Zr Zr O O O O O O O O O O La La Zr Zr O O O O La La Zr Zr O O O O O O O O La Zr O O As Zn Ge As As Zn Ge As As Zn Ge As As Zn Ge As As Zn Ge As As Zn Ge As As Zn Ge As As Zn Ge As As Zn Ge As As Zn Ge As As Zn Ge As As Zn Ge As As Zn Ge As As Zn Ge As As Zn Ge As As Zn Ge As As Zn Ge As As Zn Ge As As Zn Ge As As Zn Ge As As Zn Ge As As Zn Ge As As Zn Ge As As Zn Ge As", "substrate_atoms": 110, "positions_from_the_learned_potential_A": [[5.93, 8.13, 6.67], [1.7, 8.14, 6.66], [3.81, 9.62, 6.89], [7.62, 9.26, 6.99], [1.49, 0.01, 7.22], [6.13, 0.01, 7.22], [1.93, 6.74, 8.67], [5.7, 6.74, 8.66], [1.81, 1.2, 8.83], [5.82, 1.2, 8.83], [3.81, 8.34, 8.7], [0.0, 5.55, 8.82], [0.0, 2.13, 8.76], [3.81, 0.68, 8.54], [0.0, 8.57, 8.82], [3.81, 5.23, 8.75], [1.6, 10.75, 10.36], [2.25, 2.71, 10.21], [5.37, 2.71, 10.21], [6.03, 10.75, 10.36], [7.62, 4.05, 10.51], [3.81, 9.31, 10.75], [7.62, 9.36, 10.74], [3.81, 4.12, 10.52], [6.03, 8.11, 10.99], [5.38, 5.39, 11.02], [2.24, 5.39, 11.02], [1.6, 8.11, 11.0], [5.72, 1.35, 12.55], [1.91, 1.35, 12.55], [5.72, 6.74, 12.55], [1.91, 6.74, 12.55], [0.0, 2.7, 12.55], [3.81, 0.0, 12.55], [3.81, 7.63, 12.55], [0.0, 5.85, 12.55], [3.81, 3.16, 12.55], [0.0, 10.32, 12.55], [5.39, 5.39, 14.13], [6.05, 8.09, 14.13], [1.58, 8.09, 14.13], [2.23, 5.39, 14.13], [3.81, 9.44, 14.46], [0.0, 4.04, 14.46], [3.81, 4.04, 14.46], [0.0, 9.44, 14.46], [2.23, 2.7, 14.79], [1.58, 0.0, 14.79], [6.05, 0.0, 14.79], [5.39, 2.7, 14.79], [1.91, 6.74, 16.37], [5.72, 6.74, 16.37], [1.91, 1.35, 16.37], [5.72, 1.35, 16.37], [3.81, 8.09, 16.37], [0.0, 5.39, 16.37], [0.0, 2.23, 16.37], [3.81, 0.46, 16.37], [0.0, 8.55, 16.37], [3.81, 4.93, 16.37], [1.58, 0.0, 17.95], [2.23, 2.7, 17.95], [5.39, 2.7, 17.95], [6.05, 0.0, 17.95], [0.0, 4.04, 18.27], [3.81, 9.44, 18.27], [0.0, 9.44, 18.27], [3.81, 4.04, 18.27], [6.05, 8.09, 18.6], [5.39, 5.39, 18.6], [2.23, 5.39, 18.6], [1.58, 8.09, 18.6], [5.72, 1.35, 20.18], [1.91, 1.35, 20.18], [5.72, 6.74, 20.18], [1.91, 6.74, 20.18], [0.0, 2.7, 20.18], [3.81, 0.0, 20.18], [3.81, 7.63, 20.18], [0.0, 5.85, 20.18], [3.81, 3.16, 20.18], [0.0, 10.32, 20.18], [5.38, 5.43, 21.75], [6.06, 8.15, 21.68], [1.59, 8.13, 21.73], [2.25, 5.43, 21.72], [3.84, 9.25, 21.98], [7.61, 4.11, 22.17], [3.81, 4.12, 22.17], [0.01, 9.38, 22.08], [2.19, 2.76, 22.4], [1.64, 0.03, 22.37], [5.98, 0.01, 22.35], [5.41, 2.75, 22.42], [1.94, 6.68, 24.17], [5.64, 6.58, 24.24], [1.83, 1.35, 23.85], [5.8, 1.28, 23.86], [3.85, 8.19, 24.02], [7.62, 5.53, 23.94], [7.61, 2.19, 24.02], [3.81, 1.07, 24.34], [7.59, 8.5, 23.98], [3.79, 5.14, 23.96], [1.57, 10.64, 25.2], [6.04, 10.58, 25.22], [3.76, 9.75, 25.79], [0.04, 9.41, 25.8], [6.02, 8.14, 26.42], [1.69, 8.19, 26.2], [1.95, 3.16, 50.94], [0.11, 4.36, 50.06], [7.58, 9.68, 50.08], [1.93, 8.5, 50.65], [0.14, 0.62, 48.42], [1.98, 2.18, 48.64], [5.82, 2.01, 48.48], [3.85, 0.68, 48.4], [1.97, 8.7, 46.41], [0.07, 10.13, 46.36], [0.04, 4.76, 46.38], [1.95, 3.34, 46.43], [3.87, 0.65, 44.35], [5.77, 2.07, 44.35], [1.96, 2.06, 44.35], [0.05, 0.65, 44.34], [1.96, 3.34, 42.3], [0.06, 4.77, 42.3], [0.05, 10.15, 42.3], [1.96, 8.74, 42.29], [0.06, 0.65, 40.25], [1.96, 2.07, 40.24], [5.77, 2.06, 40.25], [3.86, 0.65, 40.24], [1.96, 8.74, 38.2], [3.87, 4.77, 38.19], [0.05, 4.75, 38.19], [1.96, 3.35, 38.19], [3.87, 0.65, 36.15], [5.77, 2.07, 36.14], [1.96, 2.06, 36.14], [0.05, 0.65, 36.13], [1.96, 3.34, 34.1], [0.06, 4.77, 34.09], [0.05, 10.15, 34.09], [1.96, 8.74, 34.08], [0.05, 0.68, 32.08], [1.98, 2.08, 32.01], [5.73, 2.07, 32.04], [3.85, 0.62, 32.08], [1.92, 8.68, 29.96], [3.78, 4.84, 29.73], [0.13, 4.75, 30.03], [1.98, 3.3, 29.96], [3.84, 0.79, 28.14], [5.98, 1.72, 28.5], [1.89, 2.22, 27.72], [0.23, 0.47, 27.96], [5.77, 8.55, 50.94], [3.92, 9.75, 50.06], [3.76, 4.29, 50.08], [5.75, 3.11, 50.65], [3.95, 6.02, 48.42], [5.79, 7.57, 48.64], [2.01, 7.41, 48.48], [0.04, 6.07, 48.4], [5.78, 3.31, 46.41], [3.88, 4.74, 46.36], [3.85, 10.15, 46.38], [5.77, 8.73, 46.43], [0.06, 6.05, 44.35], [1.96, 7.46, 44.35], [5.77, 7.45, 44.35], [3.86, 6.04, 44.34], [5.77, 8.74, 42.3], [3.87, 10.16, 42.3], [3.86, 4.75, 42.3], [5.78, 3.35, 42.29], [3.87, 6.05, 40.25], [5.77, 7.46, 40.24], [1.96, 7.45, 40.25], [0.05, 6.04, 40.24], [5.77, 3.34, 38.2], [0.06, 10.16, 38.19], [3.86, 10.15, 38.19], [5.78, 8.74, 38.19], [0.06, 6.05, 36.15], [1.96, 7.46, 36.14], [5.77, 7.45, 36.14], [3.86, 6.04, 36.13], [5.77, 8.74, 34.1], [3.87, 10.16, 34.09], [3.86, 4.75, 34.09], [5.78, 3.35, 34.08], [3.88, 6.0, 32.0], [5.76, 7.45, 32.01], [1.99, 7.44, 32.03], [0.06, 6.06, 32.07], [5.75, 3.47, 30.09], [0.04, 10.15, 30.05], [3.84, 10.11, 30.02], [5.78, 8.69, 29.95], [0.05, 5.72, 27.86], [1.98, 7.21, 27.92], [5.77, 7.18, 27.97], [3.91, 5.81, 27.52]], "relaxed_positions_A": [[5.93, 8.13, 6.67], [1.7, 8.14, 6.66], [3.81, 9.62, 6.89], [7.62, 9.26, 6.99], [1.49, 0.01, 7.22], [6.13, 0.01, 7.22], [1.93, 6.74, 8.67], [5.7, 6.74, 8.66], [1.81, 1.2, 8.83], [5.82, 1.2, 8.83], [3.81, 8.34, 8.7], [0.0, 5.55, 8.82], [0.0, 2.13, 8.76], [3.81, 0.68, 8.54], [0.0, 8.57, 8.82], [3.81, 5.23, 8.75], [1.6, 10.75, 10.36], [2.25, 2.71, 10.21], [5.37, 2.71, 10.21], [6.03, 10.75, 10.36], [7.62, 4.05, 10.51], [3.81, 9.31, 10.75], [7.62, 9.36, 10.74], [3.81, 4.12, 10.52], [6.03, 8.11, 10.99], [5.38, 5.39, 11.02], [2.24, 5.39, 11.02], [1.6, 8.11, 11.0], [5.72, 1.35, 12.55], [1.91, 1.35, 12.55], [5.72, 6.74, 12.55], [1.91, 6.74, 12.55], [0.0, 2.7, 12.55], [3.81, 0.0, 12.55], [3.81, 7.63, 12.55], [0.0, 5.85, 12.55], [3.81, 3.16, 12.55], [0.0, 10.32, 12.55], [5.39, 5.39, 14.13], [6.05, 8.09, 14.13], [1.58, 8.09, 14.13], [2.23, 5.39, 14.13], [3.81, 9.44, 14.46], [0.0, 4.04, 14.46], [3.81, 4.04, 14.46], [0.0, 9.44, 14.46], [2.23, 2.7, 14.79], [1.58, 0.0, 14.79], [6.05, 0.0, 14.79], [5.39, 2.7, 14.79], [1.91, 6.74, 16.37], [5.72, 6.74, 16.37], [1.91, 1.35, 16.37], [5.72, 1.35, 16.37], [3.81, 8.09, 16.37], [0.0, 5.39, 16.37], [0.0, 2.23, 16.37], [3.81, 0.46, 16.37], [0.0, 8.55, 16.37], [3.81, 4.93, 16.37], [1.58, 0.0, 17.95], [2.23, 2.7, 17.95], [5.39, 2.7, 17.95], [6.05, 0.0, 17.95], [0.0, 4.04, 18.27], [3.81, 9.44, 18.27], [0.0, 9.44, 18.27], [3.81, 4.04, 18.27], [6.05, 8.09, 18.6], [5.39, 5.39, 18.6], [2.23, 5.39, 18.6], [1.58, 8.09, 18.6], [5.72, 1.35, 20.18], [1.91, 1.35, 20.18], [5.72, 6.74, 20.18], [1.91, 6.74, 20.18], [0.0, 2.7, 20.18], [3.81, 0.0, 20.18], [3.81, 7.63, 20.18], [0.0, 5.85, 20.18], [3.81, 3.16, 20.18], [0.0, 10.32, 20.18], [5.39, 5.42, 21.76], [6.05, 8.11, 21.74], [1.58, 8.11, 21.75], [2.25, 5.41, 21.73], [3.82, 9.28, 21.99], [7.63, 4.08, 22.17], [3.82, 4.1, 22.17], [-0.0, 9.37, 22.06], [2.21, 2.74, 22.41], [1.64, -0.02, 22.37], [5.99, -0.02, 22.37], [5.42, 2.73, 22.43], [1.95, 6.67, 24.14], [5.67, 6.62, 24.1], [1.83, 1.3, 23.85], [5.81, 1.27, 23.87], [3.84, 8.22, 24.03], [7.63, 5.53, 23.93], [7.63, 2.18, 24.01], [3.81, 0.95, 24.28], [7.6, 8.52, 23.99], [3.8, 5.14, 23.96], [1.56, 10.7, 25.31], [6.07, 10.63, 25.29], [3.77, 9.7, 25.83], [0.06, 9.39, 25.79], [6.02, 8.18, 26.45], [1.72, 8.21, 26.22], [1.95, 3.26, 51.1], [0.1, 4.46, 50.22], [7.57, 9.78, 50.25], [1.93, 8.6, 50.81], [0.13, 0.73, 48.59], [1.97, 2.28, 48.81], [5.82, 2.12, 48.64], [3.84, 0.78, 48.56], [1.96, 8.8, 46.57], [0.06, 10.23, 46.53], [0.03, 4.86, 46.55], [1.95, 3.44, 46.6], [3.86, 0.76, 44.52], [5.76, 2.17, 44.51], [1.95, 2.16, 44.52], [0.04, 0.75, 44.51], [1.95, 3.45, 42.47], [0.05, 4.87, 42.46], [0.04, 10.25, 42.46], [1.96, 8.85, 42.45], [0.05, 0.76, 40.42], [1.95, 2.17, 40.41], [5.76, 2.16, 40.41], [3.85, 0.75, 40.4], [1.95, 8.84, 38.37], [3.86, 4.87, 38.36], [0.04, 4.86, 38.36], [1.96, 3.45, 38.35], [3.86, 0.76, 36.31], [5.76, 2.17, 36.3], [1.95, 2.16, 36.31], [0.04, 0.75, 36.3], [1.95, 3.45, 34.26], [0.05, 4.87, 34.26], [0.04, 10.25, 34.25], [1.96, 8.85, 34.25], [0.04, 0.74, 32.2], [1.98, 2.11, 32.27], [5.74, 2.15, 32.24], [3.87, 0.67, 32.18], [1.93, 8.75, 30.04], [3.81, 5.07, 29.88], [0.06, 4.89, 30.18], [2.0, 3.52, 30.29], [3.8, 0.8, 28.21], [5.81, 1.96, 28.7], [1.76, 1.85, 28.66], [-0.06, 0.64, 27.93], [5.76, 8.65, 51.1], [3.92, 9.86, 50.22], [3.75, 4.39, 50.25], [5.74, 3.21, 50.81], [3.94, 6.12, 48.59], [5.78, 7.67, 48.81], [2.0, 7.51, 48.64], [0.03, 6.17, 48.56], [5.77, 3.41, 46.57], [3.87, 4.84, 46.53], [3.84, 10.25, 46.55], [5.76, 8.83, 46.6], [0.05, 6.15, 44.52], [1.95, 7.56, 44.51], [5.76, 7.55, 44.52], [3.85, 6.14, 44.51], [5.76, 8.84, 42.47], [3.86, 10.26, 42.46], [3.86, 4.86, 42.46], [5.77, 3.45, 42.45], [3.86, 6.15, 40.42], [5.76, 7.56, 40.41], [1.95, 7.55, 40.41], [0.04, 6.14, 40.4], [5.76, 3.45, 38.37], [0.05, 10.26, 38.36], [3.86, 10.25, 38.36], [5.77, 8.85, 38.35], [0.05, 6.15, 36.31], [1.95, 7.56, 36.3], [5.76, 7.55, 36.31], [3.85, 6.14, 36.3], [5.76, 8.84, 34.26], [3.86, 10.26, 34.26], [3.86, 4.86, 34.25], [5.77, 3.45, 34.25], [3.83, 6.14, 32.15], [5.74, 7.59, 32.15], [1.94, 7.58, 32.18], [0.02, 6.18, 32.22], [5.69, 3.61, 30.33], [0.07, 10.26, 30.14], [3.89, 10.11, 30.16], [5.84, 8.73, 29.98], [0.09, 5.76, 27.95], [1.99, 7.26, 28.0], [5.79, 7.2, 28.0], [3.9, 5.85, 27.61]], "largest_force_eV_per_A": 0.161}, "notes_on_the_results": {"warnings": ["La₂Zr₂O₇'s bare levels, and so the dipole, are those of its partly filled plane, and may be far from a real surface's. So may the line-up, where the crystals hardly bond."]}, "run_times": ["structure search with the learned potential PET-MAD and D3 (206 atoms): 650 s on 16 vCPUs (AMD EPYC).", "r²SCAN+rVV10 potentials and edges of a bulk crystal in our DFT code, 2 runs (8 to 22 atoms): 7 to 9 s each on 16 vCPUs (AMD EPYC, Intel Xeon).", "HSE06 band edges of a bulk crystal in our DFT code (22 atoms): 13 s on 60 vCPUs (AMD EPYC).", "HSE06 band edges of a bulk crystal in our DFT code (8 atoms): 28 s on 16 vCPUs (Intel Xeon).", "r²SCAN+rVV10 relaxation of a slab in our DFT code, 3 runs (96 to 206 atoms): 73 to 1,437 s each on 16 vCPUs (AMD EPYC, Intel Xeon).", "r²SCAN+rVV10 single point of a slab in our DFT code, 3 runs (96 to 206 atoms): 75 to 452 s each on 16 vCPUs (AMD EPYC, Intel Xeon)."]}